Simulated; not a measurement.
{"property": "local vibrational modes of a defect", "host": "β-Ga₂O₃", "formula": "Ga2O3", "defect": "an interstitial N", "symbol": "N_i", "charge": "-1", "space_group_of_the_host": "C2/m", "series": ["Local modes of an interstitial atom in β-Ga₂O₃", "Local modes of N_i in β-Ga₂O₃, by charge", "Local modes of N_i(-1) across hosts"], "method": "Every value is calculated by DFT, and not measured, in the plane-wave PAW program VASP 6.6.1, and is in the meta-GGA r²SCAN unless it's under another method's name. The cell has 80 sites, on the lattice of r²SCAN in our DFT code, with one mean-value k-point, a cutoff of 500 eV and the PAW files Ga_d_GW, N_GW_new and O_GW_new. Its charge has a uniform background, and its forces no correction for that. Each run began with a rough one in PBEsol, from neutral atoms, whose mismatch in charge can set off a BRMIX warning there. The form and spin that it starts from were the lowest at this charge in HSE06, in a search of many sites, shapes and spins in our DFT code, in which this charge is stable for some Fermi levels. That leaves out states whose carrier spreads into the host's bands. Such a search misses a lower form in about 4% of cases. r²SCAN relaxed that start, and moved the light atom (N#1) by ±0.02 Å along three axes. The other force constants began as the perfect supercell's in r²SCAN, with guessed springs for new bonds. Those that a local mode needs were then calculated, by further moves along it, until at least 95% of it lay along calculated moves. That analysis is by our own code. To compare methods, the screened hybrid HSE06 and the GGAs PBEsol and RPBE were each set to relax the defect in that cell, and to move it there along the highest of those modes, up to three (only the highest of a degenerate set), allowing for a small change in their shape. All keep that one lattice. Each method's own would change its values. There is no dispersion term, spin–orbit coupling, temperature or zero-point expansion of the lattice.", "lab_check": "For modes of heavier atoms, r²SCAN passed a check against 45 measured lines in semiconductors, with none in an oxide. It found no mode for one. Its harmonic values of the rest were 2.0% off on average and 9% at worst, and its changes between defects in one host were 8% off, with the right sign in 269 of the 270 that were over 3%. HSE06 was about 2% off, and PBEsol and RPBE 3 to 4% too low. Over both H and heavier atoms, 45 isotope shifts were 4.6% off. Most of the measured lines were read in abstracts, reviews and tables, and no mode in a gap of the host's bands was among them.", "known_error": "In 95 defects in oxides, nitrides and other crystals with wide gaps, a cell of about twice this size changed local modes by 0.5% on average and 2.6% at most, but for one that relaxed otherwise. A 2×2×2 k-mesh changed those of about 120 defects by 0.2% on average and 3% at most. Harder PAW files at 950 eV changed 115 defects' modes by 0.5% on average and 7% at most. Moving every atom changed three defects' by at most 0.2%. A mode near a band's edge can count as local in one cell and not in another, and one can be missed if it's weakly localised, above all in a gap, or if it lies mostly on a displaced neighbour. Under 1,000 cm⁻¹ HSE06's values, which come from its forces, are now and then rough. ", "definitions": "A local mode here lies outside the perfect crystal's phonon bands (over 1% above their top, or in a gap and 2.5% clear of them), and has at least 30% of its kinetic energy on the light atoms and their neighbours. The defect's other atoms may have modes of their own, which are given apart, and only where they were calculated and lie over 2% above the bands. The point group is that of the atoms within about 3 Å of the defect, to 0.05 Å. Modes that it makes degenerate are given as one, at their mean, since the cell's shape and its k-points can split them, and can lower the point group too. Wavenumbers are harmonic unless they're called anharmonic, and are for each element's commonest isotope. Whether a mode shows in infrared absorption or Raman scattering isn't calculated. A light atom's force constants and own wavenumbers are with every other atom held, along its three principal axes, and aren't lines of a spectrum. Its quartiles are those of the wavenumbers among which its kinetic energy along that axis is shared once all atoms move. Inside the host's bands these are rough, since they rest mostly on the perfect crystal's force constants, and are no sharp lines. A small v is a vacancy.", "structure_in_r²SCAN": {"shape": "One O lies between the sites, with 1 N at 1.43 Å, 2 Ga at 1.98 Å and 5 O at 2.39 to 2.53 Å. One N lies on a 3-fold site of O, with 1 O at 1.43 Å and 3 Ga at 1.91 to 1.99 Å. Those two atoms are 1.43 Å apart.", "point_group": "Cs", "atoms_Å": {"N#1": "0.000 0.000 0.000", "O#2": "1.430 -0.004 -0.045", "Ga#3": "-0.556 -0.013 -1.823", "Ga#4": "-0.437 -1.542 1.177", "Ga#5": "-0.447 1.549 1.169"}, "largest_force_left_eV/Å": 0.007}, "electrons_in_r²SCAN": {"net_spin_μB": 0, "least_gap_within_one_spin_at_the_k_point_eV": 2.85, "energies_of_other_net_spins_above_it_unrelaxed_eV": {"2 μB": 3.29}}, "top_of_the_host's_phonon_bands_in_r²SCAN": "809 cm⁻¹, from the force constants of a perfect cell of 170 sites. Those lack the long-range field of the longest longitudinal optical waves, which may lie higher, or in a gap. Without that field a gap among the optical bands can also close, and a mode in it then isn't listed.", "local_modes": [{"r²SCAN_wavenumber_cm⁻¹": 1024, "degeneracy": 1, "lies": "27% above the host's phonon bands", "motion": "It mainly stretches O#2–N#1.", "shares_of_its_kinetic_energy": {"O#2": 0.55, "N#1": 0.42}, "moves_for_a_longest_of_1": {"N#1": "-0.93 0.00 0.01", "O#2": "1.00 0.00 0.00"}, "changes_of_bonds_with_those_moves": {"N#1–O#2": 1.93, "N#1–Ga#3": -0.28, "N#1–Ga#4": -0.21, "N#1–Ga#5": -0.22}, "isotopes_in_r²SCAN": [{"change": "¹⁵N in place of ¹⁴N at N#1", "wavenumber_cm⁻¹": 1010, "shift_cm⁻¹": -14.1}, {"change": "¹⁸O in place of ¹⁶O at O#2", "wavenumber_cm⁻¹": 993, "shift_cm⁻¹": -31.7}], "by_method_cm⁻¹": {"r²SCAN": 1024, "HSE06": 1089, "PBEsol": 1028, "RPBE": 1020, "r²SCAN with harder PAW files at 950 eV": 1024}, "methods'_range_as_%_of_their_mean": 6.6}], "light_atoms_in_r²SCAN": [{"atom": "N#1", "neighbours_Å": {"O#2": 1.431, "Ga#3": 1.905, "Ga#4": 1.989, "Ga#5": 1.991}, "principal_axes": [{"axis": "-0.92 0.00 -0.38", "force_constant_eV/Å²": 29.1, "own_wavenumber_cm⁻¹": 752, "quartiles_cm⁻¹": [420, 750, 1020]}, {"axis": "-0.38 0.01 0.92", "force_constant_eV/Å²": 25.3, "own_wavenumber_cm⁻¹": 701, "quartiles_cm⁻¹": [640, 750, 770]}, {"axis": "0.00 -1.00 0.01", "force_constant_eV/Å²": 16.6, "own_wavenumber_cm⁻¹": 568, "quartiles_cm⁻¹": [540, 580, 620]}]}], "bonds_by_method_Å": {"N#1–O#2": {"r²SCAN": 1.431, "HSE06": 1.414, "PBEsol": 1.418, "RPBE": 1.427, "r²SCAN with harder PAW files at 950 eV": 1.431}}, "host_crystal": {"primitive_cell_Å": ["0.0000 3.0398 0.0000", "-1.3888 0.0000 5.6410", "6.1283 -1.5199 0.0022"], "supercell_matrices": {"80 sites": [[-1, 1, -1], [2, 0, -1], [-3, -1, -1]]}}, "run_times": ["r²SCAN relaxation, force constants and local modes, in VASP, in the small cell (81 atoms): 1,484 s on 16 vCPUs (Intel Xeon).", "HSE06 relaxation and displacements, in VASP, in the small cell (81 atoms): 2,683 s on 32 vCPUs (AMD EPYC).", "PBEsol relaxation and displacements, in VASP, in the small cell (81 atoms): 638 s on 16 vCPUs (AMD EPYC).", "RPBE relaxation and displacements, in VASP, in the small cell (81 atoms): 400 s on 16 vCPUs (AMD EPYC).", "r²SCAN relaxation and displacements, in VASP, in the small cell, with harder PAW files at 950 eV (81 atoms): 3,075 s on 16 vCPUs (AMD EPYC).", "r²SCAN single point at another spin, in VASP, in the small cell (81 atoms): 222 s on 16 vCPUs (AMD EPYC)."]}